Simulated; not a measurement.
{"series": "The size of Tc on a site of Si in crystals with a gap, at the charge +1", "what_changes": "the host", "about": "These values are gathered from the members' own records, and the series may have further members that aren't given here. A pair of members is compared in the methods that have both. The methods disagree on it if two put it in opposite orders, each by more than any stated margin, and it's otherwise too close to tell if one is within that margin. Signs are counted likewise. A percentage is null where the mean size is within the margin. Agreement between methods doesn't show that they're right.", "quantities": [{"quantity": "the relaxation volume with the Fermi level tied to the conduction band's edge, in Å³", "methods_and_checks": ["Plane-wave PAW DFT, from supercells' stresses, with each method on its own lattice. Against measurements, and as a share of their mean size, HSE06 missed the volumes of 12 dopants in Si, Ge, GaAs and diamond by 20% on average, the pressure shifts of 16 levels in Si, Ge, GaAs and InP by 19%, and the traceless dipoles of 6 defects in Si and diamond by 26%, with every clear sign right. Most of those levels' shifts are largely the band's own. No other host was checked, and so no oxide or nitride."], "members": [{"member": "4H-SiC", "HSE06": 5.5, "DD-r²SCAN": 5.8, "r²SCAN": 5.8}, {"member": "SiGe ordered as zinc blende", "HSE06": 1.8, "DD-r²SCAN": 2.1, "r²SCAN": 1.9}, {"member": "silicon", "HSE06": 0.2, "DD-r²SCAN": 0.4, "r²SCAN": 0.2}, {"member": "α-quartz", "note": "This volume may depend on the supercell."}, {"member": "β-Si3N4", "HSE06": 8.8, "DD-r²SCAN": 8.9, "r²SCAN": 9.3}]}]}